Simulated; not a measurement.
{"formula": "TiPd4Pt3", "space_group": "Immm", "property": "orbital make-up of the electronic states", "method": {"name": "r²SCAN, with Löwdin's projections of the states", "program": "our DFT code", "known_error": "In our tests on 61 crystals, our DFT code and VASP agreed within 0.05 eV on a centre and 1 point on a share nine times in ten, but another choice of orbitals often changes a share by 10 to 60% of itself, and typically moves a centre by 0.1 eV, or by 0.3 for an early metal's d and 0.7 for a metal's p."}, "notes": ["Our DFT code projects the states on free atoms' orbitals, made orthogonal by Löwdin's method, and our own script averages over energy, so counts and shares are approximate.", "A shell's centre is the mean energy of the middle 80% of its filled states, over all its element's atoms, and its marks are the means around their 10% and 90% points. Its count includes its share of the bonds, so a formally empty shell has one too.", "Energies are from the Fermi level, and states are counted down to −12 eV, or −17 for Ti 3d. A shell may have gaps between its marks, so its centre is a mean and needn't be a level. Weight in a distant band can pull a mark far out, and the centre too.", "Densities of states are of both spins, and are converged to about 5%, except beside narrow peaks and in dips. Those at the Fermi level are averaged over about 0.1 eV, so beside a steep edge they take in its tail.", "The rest of the states lies in shells that aren't named, such as most elements' outer s, or in no orbital, as between the atoms. Most metals' empty p shells aren't projected on, so their neighbours' counts and shares take in part of that weight.", "These states are calculated without spin–orbit coupling, which would split Pt 5d."], "structure": {"cell": {"a": 3.902, "b": 3.943, "c": 15.586}, "sites": [["Ti", "2a", 0, 0, 0], ["Pd", "4i", 0, 0, 0.2525], ["Pd", "4j", 0.5, 0, 0.122], ["Pt", "2c", 0.5, 0.5, 0], ["Pt", "4j", 0.5, 0, 0.3798]], "relaxed_in": "r²SCAN", "starting_structure": "a guess, made by putting other elements into another crystal's structure, and relaxing or resizing it with learned potentials"}, "values": {"filled_shells": {"Ti 3d": {"electrons_per_atom": 2.7, "centre_eV": -2.99, "lower_mark_eV": -5.7, "upper_mark_eV": -0.8}, "Pd 4d": {"electrons_per_atom": 9.3, "centre_eV": -2.78, "lower_mark_eV": -5.1, "upper_mark_eV": -0.7}, "Pt 5d": {"electrons_per_atom": 8.9, "centre_eV": -3.52, "lower_mark_eV": -5.7, "upper_mark_eV": -1.0}}, "states_at_the_fermi_level_per_eV_per_atom": 0.74, "mean_states_per_eV_per_atom_in_ranges_from_the_fermi_level": {"−1.5 to 0 eV": 1.23, "−0.3 to 0 eV": 1.02, "0 to 0.3 eV": 0.6, "0 to 1.5 eV": 0.67}, "shares_at_the_fermi_level_percent": {"Pd 4d": 53, "Pt 5d": 34, "Ti 3d": 5, "the rest": 9}, "states_at_the_fermi_level_per_eV_per_atom_of_its_element": {"Ti 3d": 0.27, "Pd 4d": 0.78, "Pt 5d": 0.67}}, "ground_state": {"method": "r²SCAN", "program": "our DFT code", "energy_above_hull_meV_per_atom": 0, "magnetic_order": "none"}, "notes_on_the_results": {"notes": ["Within 1.5 eV of the Fermi level the density of states, per eV and atom and averaged over about 0.1 eV, is highest (1.56) at −1.45 eV. Within 1.5 eV of the Fermi level it is lowest (0.45) at +0.35 eV."]}, "run_times": {"this_property": ["Our DFT code, r²SCAN single point with density of states (8 atoms, 9×9×9 k-mesh, 17×17×17 k-mesh for the density of states): 38 s on 16 vCPUs (AMD EPYC)."]}}